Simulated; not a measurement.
{"subject": "Segregation of Ta to the Σ5 (210)[001] symmetric tilt boundary of W (bcc)", "series": ["Guests at the Σ5 (210)[001] symmetric tilt boundary of W (bcc), in which the guest changes", "Ta at the grain boundaries of W (bcc), in which the boundary changes", "Ta at the Σ5 (210)[001] symmetric tilt boundary of bcc metals, in which the host changes"], "method": "Plane-wave PAW r²SCAN, at a cutoff of 330 eV, with no spin–orbit coupling, zero-point energy or entropy. The periodic cell has 146 sites and one guest for every 0.90 nm² of the boundary, 7.1 Å from its images. Its size is fixed, and its second boundary, whose atoms are held, is 13.2 Å away. The learned potential PET-MAD proposed forms at the boundary from 38 starts. r²SCAN relaxed 7 of those forms, mostly the likeliest to be lowest. The perfect crystal, in a cell of 128 sites, was searched likewise. The starts had the guest both on sites and in holes, and an atom that it replaces goes to the perfect crystal. A guest beside a vacancy wasn't tried, and a large one may lie lower there. Relaxations ran to 0.015 eV/Å, looser than the program's default, on 4 k-points with a Gaussian smearing of 0.25 eV. Each energy is a single point on 24 k-points, at a smearing of 0.15 eV, with a search for lower electronic states, extrapolated to no smearing. In those the program solves a few k-points and interpolates to the rest, which isn't its default, and the search's trials take a coarser mesh. The other cells' meshes are about as dense. The other methods are such single points on r²SCAN's lowest structures, scaled to their own volume of W: PBEsol (330 eV, lengths × 0.9952) and RPBE (330 eV, lengths × 1.0091). Neighbours are an element's atoms up to 1.25 times as far as its nearest. A segregation energy is a form's energy less that of the guest's lowest form in the perfect crystal, so a negative one means that the boundary binds it. Whether the guest would dissolve or precipitate isn't tested.", "known_errors": "In our tests on 14 cases in metals, twice the area moved the lowest segregation energy by 0.04 eV on average (6% of the mean size, and at most 0.20 eV), and the change in the work of separation by 0.05 eV on average (5% of the mean size, and at most 0.39 eV). Harder searches on other potentials found a form over 0.05 eV lower, in the bulk or at the boundary, in none of 40 random cases, and on the faces in 1 of 40.", "lab_check": "This sort missed its lab check, of segregation energies in metals. Differences between guests' enthalpies in one metal were off by 0.43 eV, or 139% of their measured size. The median of three of our higher-energy boundaries stood for a polycrystal. Ours is the lowest site's energy at 0 K, while a measurement is made hot, and averages over many sites.", "clean_boundary": {"method": "r²SCAN", "crystal": "bcc", "sigma": 5, "disorientation_deg": 36.87, "energy_J_m2": 2.856, "excess_volume_A": 0.3, "work_of_separation_J_m2": 5.21, "roomiest_hole_radius_A": 2.09, "roomiest_hole_radius_in_the_bulk_A": 1.77, "repeat_in_coincidence_cells": 4, "found_by": "A search of 7,752 trials on interatomic potentials, ranked by the learned PET-MAD, varied the grains' slide, the boundary's number of atoms and its repeat, at the crystal's composition. r²SCAN relaxed the lowest candidates, and this is the lowest of those that ended soundly, or the simplest that ties with it. Another form lies within 3% of its energy."}, "in_the_perfect_crystal": [{"form": "in place of W", "r²SCAN": {"site_without_the_guest": {"neighbours": "14 W at a mean 2.92 Å", "Voronoi_volume_A3": 15.9}, "guest_to_neighbours_A": {"W": [2.76, 2.76, 2.76, 2.76, 2.76, 2.76, 2.76, 2.76, 3.17, 3.17, 3.17, 3.17, 3.17, 3.17]}, "guest_Voronoi_volume_A3": 16.2, "largest_move_of_the_host_A": 0.02, "guest_Bader_charge_e": 0.81}}], "at_the_boundary": [{"form": "in place of W, 1.4 Å from the plane (the roomiest site)", "such_places_per_nm2": 2.23, "r²SCAN": {"site_without_the_guest": {"neighbours": "15 W at a mean 3.09 Å", "Voronoi_volume_A3": 18.7}, "guest_to_neighbours_A": {"W": [2.78, 2.83, 2.85, 2.87, 2.93, 2.98, 3.04, 3.12, 3.18, 3.25, 3.3, 3.32, 3.35, 3.36, 3.39]}, "guest_Voronoi_volume_A3": 19.0, "largest_move_of_the_host_A": 0.03, "guest_Bader_charge_e": 0.89, "segregation_energy_eV": -0.34}}, {"form": "in place of W, 1.5 Å from the plane", "such_places_per_nm2": 2.23, "r²SCAN": {"site_without_the_guest": {"neighbours": "15 W at a mean 3.08 Å", "Voronoi_volume_A3": 18.3}, "guest_to_neighbours_A": {"W": [2.78, 2.83, 2.86, 2.87, 2.93, 2.98, 3.05, 3.13, 3.17, 3.24, 3.32, 3.32, 3.35, 3.35, 3.39]}, "guest_Voronoi_volume_A3": 19.1, "largest_move_of_the_host_A": 0.42, "guest_Bader_charge_e": 0.89, "segregation_energy_eV": -0.3}}, {"form": "in place of W, 1.5 Å from the plane", "such_places_per_nm2": 2.23, "r²SCAN": {"site_without_the_guest": {"neighbours": "13 W at a mean 3.02 Å", "Voronoi_volume_A3": 18.1}, "guest_to_neighbours_A": {"W": [2.77, 2.78, 2.78, 2.84, 2.85, 2.89, 2.96, 3.17, 3.22, 3.28, 3.32, 3.34, 3.36, 3.37]}, "guest_Voronoi_volume_A3": 18.6, "largest_move_of_the_host_A": 0.07, "guest_Bader_charge_e": 0.88, "segregation_energy_eV": -0.27}}, {"form": "in place of W, 1.6 Å from the plane", "such_places_per_nm2": 2.23, "r²SCAN": {"site_without_the_guest": {"neighbours": "12 W at a mean 2.98 Å", "Voronoi_volume_A3": 18.0}, "guest_to_neighbours_A": {"W": [2.77, 2.77, 2.78, 2.82, 2.84, 2.88, 2.92, 3.19, 3.21, 3.29, 3.32, 3.34, 3.36, 3.36]}, "guest_Voronoi_volume_A3": 18.5, "largest_move_of_the_host_A": 0.08, "guest_Bader_charge_e": 0.89, "segregation_energy_eV": -0.25}}, {"form": "in place of W, 2.4 Å from the plane", "such_places_per_nm2": 2.23, "r²SCAN": {"site_without_the_guest": {"neighbours": "13 W at a mean 2.91 Å", "Voronoi_volume_A3": 16.2}, "guest_to_neighbours_A": {"W": [2.68, 2.77, 2.77, 2.79, 2.8, 2.81, 2.84, 2.98, 3.17, 3.19, 3.21, 3.24, 3.33]}, "guest_Voronoi_volume_A3": 17.3, "largest_move_of_the_host_A": 0.45, "guest_Bader_charge_e": 0.79, "segregation_energy_eV": 0.1}}, {"form": "in place of W, on the plane", "such_places_per_nm2": 2.23, "r²SCAN": {"site_without_the_guest": {"neighbours": "9 W at a mean 2.77 Å", "Voronoi_volume_A3": 16.8}, "guest_to_neighbours_A": {"W": [2.58, 2.61, 2.65, 2.68, 2.77, 2.86, 2.91, 3.06, 3.07]}, "guest_Voronoi_volume_A3": 17.3, "largest_move_of_the_host_A": 0.07, "guest_Bader_charge_e": 0.7, "segregation_energy_eV": 0.14}}, {"form": "in place of W, 2.5 Å from the plane (the tightest site)", "such_places_per_nm2": 2.23, "r²SCAN": {"site_without_the_guest": {"neighbours": "13 W at a mean 2.87 Å", "Voronoi_volume_A3": 15.5}, "guest_to_neighbours_A": {"W": [2.66, 2.67, 2.69, 2.69, 2.76, 2.76, 2.83, 2.83, 3.07, 3.11, 3.12, 3.17, 3.18]}, "guest_Voronoi_volume_A3": 15.9, "largest_move_of_the_host_A": 0.06, "guest_Bader_charge_e": 0.73, "segregation_energy_eV": 0.31}}], "lowest_form": {"segregation_energy_eV": {"r²SCAN": -0.34, "PBEsol": -0.28, "RPBE": -0.3}, "agreement": "The methods agree on the sign. In r²SCAN, PBEsol and RPBE the boundary binds the guest. They span 0.06 eV, or 18% of the largest."}, "cohesion": {"method": "The cell is parted at the weakest cut that was found for the clean boundary (others may be as weak) by 13 Å of vacuum, with a dipole correction, and relaxed. The change in the work of separation is the guest's energy on the faces less that in its lowest form at the boundary (Rice and Wang's measure), so a positive one strengthens it and a negative one embrittles it. This is ideal brittle parting, with no plasticity, and it matters only as far as the guest gathers there. r²SCAN relaxed 7 of the potential's forms on the faces.", "lab_check": "This sort passed its lab check, of the sign of a guest's effect on cohesion in metals. Most of those measurements are loose, and the size of the change is unchecked.", "with_the_guest_in_its_lowest_form_on_or_just_under_either_face": {"form": "in place of W, 0.6 Å beneath the outermost plane of a face, though open to the vacuum", "r²SCAN": {"site_without_the_guest": {"neighbours": "5 W at a mean 2.68 Å"}, "guest_to_neighbours_A": {"W": [2.68, 2.68, 2.7, 2.7, 3.07, 3.2, 3.24, 3.24]}, "largest_move_of_the_host_A": 0.03, "guest_Bader_charge_e": 0.45, "change_in_work_function_eV": -0.06, "segregation_energy_eV": -0.32}, "change_in_work_of_separation_eV_per_guest": {"r²SCAN": 0.01, "PBEsol": -0.03, "RPBE": 0.03}, "at_this_coverage": {"r²SCAN": {"J_m2": 0.0, "percent_of_the_clean_work": 0.0}}, "agreement": "In r²SCAN, PBEsol and RPBE the value is within 0.05 eV of zero."}, "with_the_guest_left_where_that_cut_finds_it": {"form": "in place of W, 1.1 Å beneath the outermost plane of a face, though open to the vacuum", "r²SCAN": {"site_without_the_guest": {"neighbours": "10 W at a mean 2.89 Å"}, "guest_to_neighbours_A": {"W": [2.76, 2.76, 2.79, 2.8, 2.81, 2.81, 3.14, 3.14, 3.16, 3.26]}, "largest_move_of_the_host_A": 0.04, "guest_Bader_charge_e": 0.66, "change_in_work_function_eV": -0.01, "segregation_energy_eV": -0.25}, "change_in_work_of_separation_eV_per_guest": {"r²SCAN": 0.08, "PBEsol": 0.06, "RPBE": 0.1}, "at_this_coverage": {"r²SCAN": {"J_m2": 0.01, "percent_of_the_clean_work": 0.3}}, "agreement": "The methods agree on the sign. In r²SCAN, PBEsol and RPBE it raises the work of this parting, which isn't the easiest. They span 0.04 eV, or 40% of the largest."}}, "structure": {"about": "The lowest form at the boundary, relaxed in r²SCAN, in Å, from the guest outwards. The boundary is normal to z.", "cell": [[12.676, 0.0, 0.0], [0.0, 7.086, 0.0], [0.0, 0.0, 26.468]], "atoms": "Ta 0.00 0.00 0.00; W -1.59 -2.07 -0.94; W 1.67 -2.04 -1.03; W 1.64 2.31 0.32; W -1.60 2.36 0.35; W -1.57 0.77 -2.35; W 1.61 0.78 -2.38; W 1.13 -2.39 1.52; W -3.12 0.05 -0.10; W 3.17 0.08 -0.15; W -1.46 -2.37 1.69; W 1.59 0.08 2.89; W -0.03 2.26 2.43; W 0.02 -1.32 -3.08; W -1.63 0.12 2.94; W 0.03 2.92 -1.72; W -0.03 -1.99 3.89; W 3.65 -2.36 1.24; W 3.14 2.30 2.43; W -3.17 2.31 2.43; W -3.14 -1.32 -3.12; W -3.17 2.93 -1.74; W 3.19 -1.31 -3.15; W 3.21 2.93 -1.76; W 0.02 1.50 -4.51; W -3.96 -2.25 1.37; W -0.03 0.80 5.16; W -4.75 -2.01 -1.12; W 3.09 -2.03 3.77; W 4.78 2.26 0.31; W 4.78 -2.00 -1.15; W -4.77 2.31 0.31; W -4.74 0.79 -2.40; W -1.56 -3.45 -3.82; W -3.18 -2.01 3.86; W 1.61 -3.45 -3.84; W 4.78 0.79 -2.42; W -1.56 -0.62 -5.21; W 1.61 -0.62 -5.24; W 4.76 0.00 2.80; W 1.54 2.93 4.49; W -4.81 0.04 2.83; W -1.60 2.95 4.51; W -3.15 1.50 -4.52; W 3.19 1.50 -4.53; W 3.14 0.78 5.11; W -3.19 0.79 5.14; W 1.56 -1.31 5.88; W -1.61 -1.31 5.90; W -6.30 0.11 -0.19; W 0.02 -2.73 -5.95; W 6.22 -2.37 1.05; W -4.73 -3.45 -3.88; W 4.78 -3.45 -3.90; W -4.73 -0.61 -5.26; W 4.72 2.92 4.47; W -1.56 2.22 -6.60; W 4.78 -0.61 -5.29; W -4.77 2.93 4.48; W 6.34 2.34 2.40; W 1.61 2.22 -6.63; W -6.32 -1.31 -3.17; W -6.33 2.94 -1.77; W -3.14 -2.73 -5.97; W 3.19 -2.73 -5.98; W 0.02 0.08 -7.33; W -0.03 -3.45 6.63; W 6.32 -2.06 3.67; W 1.56 1.50 7.27; W -1.61 1.51 7.29; W 4.73 -1.32 5.83; W -4.79 -1.31 5.85; W -6.31 1.51 -4.55; W -3.15 0.08 -7.35; W -0.03 -0.61 8.02; W 3.20 0.08 -7.38; W 3.14 -3.45 6.58; W -3.19 -3.45 6.61; W 6.31 0.77 5.08; W -4.73 2.22 -6.66; W -1.56 -2.02 -8.08; W 1.61 -2.02 -8.10; W 4.78 2.22 -6.68; W 3.14 -0.62 7.97; W -3.19 -0.61 8.00; W 4.73 1.50 7.24; W -4.78 1.51 7.25; W -6.31 -2.73 -6.00; W 0.01 2.91 -8.73; W 1.56 -2.73 8.72; W -1.61 -2.73 8.73; W -1.56 0.77 -9.34; W 1.59 0.78 -9.38; W -4.73 -2.01 -8.13; W 4.78 -2.00 -8.16; W -0.03 2.23 9.42; W 6.31 -3.45 6.56; W -6.32 0.09 -7.41; W -3.13 2.93 -8.75; W 3.18 2.93 -8.76; W 3.14 2.22 9.36; W 6.31 -0.62 7.95; W -3.20 2.22 9.40; W 1.55 0.09 10.12; W 4.73 -2.73 8.69; W -1.61 0.09 10.15; W -4.78 -2.73 8.70; W 0.04 -1.34 -10.30; W -4.68 0.80 -9.47; W 4.77 0.83 -9.57; W -3.17 -1.31 -10.35; W 3.22 -1.27 -10.40; W -0.03 -2.00 10.90; W 4.73 0.08 10.07; W -4.77 0.08 10.09; W -6.31 2.93 -8.77; W -1.56 -3.49 -10.80; W 3.15 -2.02 10.84; W 1.57 -3.53 -10.81; W 6.31 2.22 9.34; W -3.19 -2.01 10.86; W -0.12 1.14 -11.55; W 1.58 2.93 11.50; W -1.62 2.93 11.51; W -2.70 1.13 -11.72; W 2.38 1.03 -11.87; W -6.34 -1.23 -10.44; W -4.71 -3.52 -10.81; W -0.02 0.83 12.31; W 4.75 3.52 -10.83; W 3.16 0.78 12.12; W -3.24 0.80 12.21; W 6.31 -2.02 10.82; W 4.74 2.92 11.46; W -4.79 2.93 11.48; W -5.22 1.13 -12.01; W 4.88 1.14 -12.18; W 1.53 -1.27 13.14; W -1.59 -1.23 13.17; W 0.00 3.52 -12.90; W 6.32 0.77 12.08; W 3.18 -3.53 -12.92; W -3.21 -3.52 -12.92; W 4.71 -1.34 13.04; W -4.75 -1.31 13.08; W 6.31 -3.49 -12.93"}, "run_times": ["relaxations with the learned potential PET-MAD, which propose the guest's sites, 3 runs (128 to 146 atoms): 88 to 135 s each on 16 vCPUs (AMD EPYC, Intel Xeon).", "r²SCAN relaxation, 22 runs (128 to 147 atoms): 111 to 1,194 s each on 8 vCPUs (AMD EPYC, Intel Xeon).", "r²SCAN single point, with a search for lower electronic states, in the DFT code (128 atoms): 31 s on one H200.", "r²SCAN single point, with a search for lower electronic states, in the DFT code, 5 runs (128 to 146 atoms): 344 to 793 s each on 16 vCPUs (AMD EPYC, Intel Xeon, Intel Xeon 6975P-C).", "PBEsol stresses of the perfect crystal, for its lattice, in the DFT code (1 atoms): 4 s on 16 vCPUs (AMD EPYC).", "PBEsol single point, with a search for lower electronic states, in the DFT code (128 atoms): 132 s on 16 vCPUs (Intel Xeon).", "PBEsol single point, with a search for lower electronic states, in the DFT code (128 atoms): 14 s on one H200.", "RPBE stresses of the perfect crystal, for its lattice, in the DFT code (1 atoms): 5 s on 16 vCPUs (AMD EPYC).", "RPBE single point, with a search for lower electronic states, in the DFT code (128 atoms): 230 s on 16 vCPUs (Intel Xeon).", "RPBE single point, with a search for lower electronic states, in the DFT code (128 atoms): 12 s on one H200.", "r²SCAN single point, with a search for lower electronic states, in the DFT code, 8 runs (146 atoms): 35 to 85 s each on one H100.", "PBEsol single point, with a search for lower electronic states, in the DFT code, 5 runs (146 atoms): 22 to 31 s each on one H100.", "RPBE single point, with a search for lower electronic states, in the DFT code, 5 runs (146 atoms): 19 to 40 s each on one H100."]}